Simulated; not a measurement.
{"property": "local vibrational modes of a defect", "host": "silicon", "formula": "Si", "defect": "As on a site of Si paired with an interstitial C", "symbol": "As_Si–C_i", "charge": "+1", "space_group_of_the_host": "Fd-3m", "series": ["Local modes of an interstitial C paired with another defect, in silicon", "Local modes of As_Si–C_i in silicon, by charge", "Local modes of As_Si–C_i(+1) across hosts"], "method": "Every value is calculated by DFT, and not measured, in the plane-wave PAW program VASP 6.6.1, and is in the meta-GGA r²SCAN unless it's under another method's name. The cell has 216 sites, on the lattice of r²SCAN in our DFT code, with one mean-value k-point, a cutoff of 500 eV and the PAW files As_GW, C_GW_new and Si. Its charge has a uniform background, and its forces no correction for that. Each run began with a rough one in PBEsol, from neutral atoms, whose mismatch in charge can set off a BRMIX warning there. The form and spin that it starts from were the lowest at this charge in HSE06, in a search of many sites, shapes and spins in our DFT code, on an earlier build, in which this charge is stable for some Fermi levels. That leaves out states whose carrier spreads into the host's bands. Such a search misses a lower form in about 4% of cases. r²SCAN relaxed that start, and moved the light atom (C#1) by ±0.02 Å along three axes. The other force constants began as the perfect supercell's in r²SCAN, with guessed springs for new bonds. Those that a local mode needs were then calculated, by further moves along it, until at least 95% of it lay along calculated moves. That analysis is by our own code. To compare methods, r²SCAN, the screened hybrid HSE06 and the GGAs PBEsol and RPBE were each set to relax the defect in a cell of 64 sites with one k-point, and to move it there along the highest of those modes, up to three (only the highest of a degenerate set), allowing for a small change in their shape. All keep that one lattice. Each method's own would change its values. There is no dispersion term, spin–orbit coupling, temperature or zero-point expansion of the lattice.", "lab_check": "For modes of heavier atoms, r²SCAN passed a check against 45 measured lines in semiconductors, with none in an oxide. It found no mode for one. Its harmonic values of the rest were 2.0% off on average and 9% at worst, and its changes between defects in one host were 8% off, with the right sign in 269 of the 270 that were over 3%. HSE06 was about 2% off, and PBEsol and RPBE 3 to 4% too low. Over both H and heavier atoms, 45 isotope shifts were 4.6% off. Most of the measured lines were read in abstracts, reviews and tables, and no mode in a gap of the host's bands was among them.", "known_error": "In four defects in silicon, a 2×2×2 k-mesh changed the local modes in this cell by at most 1.3%. But it changed the two of H beside Pt by 6% and 25%, and H beside Ag didn't converge on it, so a defect with a deep level and a soft bond can be much further off. Harder PAW files at 950 eV changed 115 defects' modes by 0.5% on average and 7% at most. Moving every atom changed three defects' by at most 0.2%. A mode near a band's edge can count as local in one cell and not in another, and one can be missed if it's weakly localised, above all in a gap, or if it lies mostly on a displaced neighbour. Under 1,000 cm⁻¹ HSE06's values, which come from its forces, are now and then rough. ", "definitions": "A local mode here lies outside the perfect crystal's phonon bands (over 1% above their top, or in a gap and 2.5% clear of them), and has at least 30% of its kinetic energy on the light atoms and their neighbours. The defect's other atoms may have modes of their own, which are given apart, and only where they were calculated and lie over 2% above the bands. The point group is that of the atoms within about 3 Å of the defect, to 0.05 Å. Modes that it makes degenerate are given as one, at their mean, since the cell's shape and its k-points can split them, and can lower the point group too. Wavenumbers are harmonic unless they're called anharmonic, and are for each element's commonest isotope. Whether a mode shows in infrared absorption or Raman scattering isn't calculated. A light atom's force constants and own wavenumbers are with every other atom held, along its three principal axes, and aren't lines of a spectrum. Its quartiles are those of the wavenumbers among which its kinetic energy along that axis is shared once all atoms move. Inside the host's bands these are rough, since they rest mostly on the perfect crystal's force constants, and are no sharp lines. A small v is a vacancy.", "structure_in_r²SCAN": {"shape": "One As lies on a 4-fold site of Si, with 4 Si at 2.39 to 2.42 Å. One C lies between the sites, with 3 Si at 1.74 to 1.82 Å. Those two atoms are 3.27 Å apart.", "point_group": "C1", "atoms_Å": {"C#1": "0.000 0.000 0.000", "Si#2": "-0.041 0.025 1.741", "Si#3": "1.259 -1.166 -0.483", "Si#4": "-1.207 1.262 -0.514", "As#5": "-0.013 -2.767 -1.738"}, "largest_force_left_eV/Å": 0.004}, "electrons_in_r²SCAN": {"net_spin_μB": 0, "least_gap_within_one_spin_at_the_k_point_eV": 0.7, "energies_of_other_net_spins_above_it_unrelaxed_with_64_sites_and_one_k_point_eV": {"2 μB": 0.51}}, "top_of_the_host's_phonon_bands_in_r²SCAN": "519 cm⁻¹, from the force constants of a perfect cell of 216 sites.", "local_modes": [{"r²SCAN_wavenumber_cm⁻¹": 976, "degeneracy": 1, "lies": "88% above the host's phonon bands", "shares_of_its_kinetic_energy": {"C#1": 0.81, "Si#3": 0.1, "Si#4": 0.04, "Si#2": 0.04}, "moves_for_a_longest_of_1": {"C#1": "-0.66 0.65 0.38", "Si#2": "0.01 0.00 -0.14", "Si#3": "0.17 -0.14 -0.06", "Si#4": "0.10 -0.11 0.04"}, "changes_of_bonds_with_those_moves": {"C#1–Si#2": -0.54, "C#1–Si#3": 1.23, "C#1–Si#4": -0.93}, "direction_of_C#1's_move": "13° from a ⟨111⟩ direction", "isotopes_in_r²SCAN": [{"change": "¹³C in place of ¹²C at C#1", "wavenumber_cm⁻¹": 945, "shift_cm⁻¹": -31.1}, {"change": "³⁰Si in place of ²⁸Si at Si#3", "wavenumber_cm⁻¹": 973, "shift_cm⁻¹": -3.3}], "by_method_with_64_sites_and_one_k_point_cm⁻¹": {"r²SCAN": 992, "HSE06": 995, "PBEsol": 981, "RPBE": 977}, "methods'_range_as_%_of_their_mean": 1.8}, {"r²SCAN_wavenumber_cm⁻¹": 918, "degeneracy": 1, "lies": "77% above the host's phonon bands", "motion": "It mainly stretches Si#2–C#1.", "shares_of_its_kinetic_energy": {"C#1": 0.74, "Si#2": 0.22, "Si#4": 0.03}, "moves_for_a_longest_of_1": {"C#1": "-0.28 0.30 -0.91", "Si#2": "-0.01 0.00 0.36", "Si#3": "0.05 -0.04 -0.01", "Si#4": "0.08 -0.09 0.05"}, "changes_of_bonds_with_those_moves": {"C#1–Si#2": 1.26, "C#1–Si#3": 0.21, "C#1–Si#4": -0.78}, "direction_of_C#1's_move": "24° from a ⟨100⟩ direction", "isotopes_in_r²SCAN": [{"change": "¹³C in place of ¹²C at C#1", "wavenumber_cm⁻¹": 892, "shift_cm⁻¹": -26.7}, {"change": "³⁰Si in place of ²⁸Si at Si#2", "wavenumber_cm⁻¹": 911, "shift_cm⁻¹": -6.8}], "by_method_with_64_sites_and_one_k_point_cm⁻¹": {"r²SCAN": 922, "HSE06": 935, "PBEsol": 880, "RPBE": 886}, "methods'_range_as_%_of_their_mean": 6.1}], "light_atoms_in_r²SCAN": [{"atom": "C#1", "neighbours_Å": {"Si#2": 1.742, "Si#3": 1.783, "Si#4": 1.82}, "principal_axes": [{"axis": "0.69 -0.68 -0.26", "force_constant_eV/Å²": 34.8, "own_wavenumber_cm⁻¹": 888, "quartiles_cm⁻¹": [980, 980, 980]}, {"axis": "0.17 -0.19 0.97", "force_constant_eV/Å²": 28.3, "own_wavenumber_cm⁻¹": 801, "quartiles_cm⁻¹": [510, 920, 920]}, {"axis": "0.70 0.71 0.02", "force_constant_eV/Å²": 2.04, "own_wavenumber_cm⁻¹": 215, "quartiles_cm⁻¹": [140, 220, 240]}]}], "bonds_by_method_with_64_sites_and_one_k_point_Å": {"mean from C#1 to Si#2 and Si#3": {"r²SCAN": 1.759, "HSE06": 1.757, "PBEsol": 1.771, "RPBE": 1.772}}, "host_crystal": {"primitive_cell_Å": ["0.0000 2.7221 -2.7221", "-2.7221 -2.7221 0.0000", "0.0000 2.7221 2.7221"], "supercell_matrices": {"216 sites": [[-3, -6, -3], [-3, 0, 3], [-3, 0, -3]], "64 sites": [[-2, -4, -2], [-2, 0, 2], [-2, 0, -2]]}}, "run_times": ["r²SCAN relaxation, force constants and local modes, in VASP, in the main cell (217 atoms): 2,250 s on 32 vCPUs (Intel Xeon).", "r²SCAN relaxation and displacements, in VASP, in the small cell (65 atoms): 416 s on 16 vCPUs (AMD EPYC).", "HSE06 relaxation and displacements, in VASP, in the small cell (65 atoms): 637 s on 16 vCPUs (AMD EPYC).", "PBEsol relaxation and displacements, in VASP, in the small cell (65 atoms): 150 s on 16 vCPUs (Intel Xeon).", "RPBE relaxation and displacements, in VASP, in the small cell (65 atoms): 82 s on 16 vCPUs (AMD EPYC).", "r²SCAN single point at another spin, in VASP, in the small cell (65 atoms): 51 s on 16 vCPUs (AMD EPYC)."]}